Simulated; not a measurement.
{"material": "Pm-3m SmRh(100) on P4/nmm ThOSe(001)", "family": "metals on semiconductors and insulators", "design": {"substrate": "ThOSe", "film": "SmRh", "fit": 1}, "method": "One abrupt interface between two stoichiometric slabs in vacuum, at 0 K, with the film strained to the substrate. Indices are on the axes of each space group's standard setting. Each crystal was relaxed beforehand in r²SCAN+rVV10 in VASP. The learned potential PET-MAD ranked its faces and endings, and with D3 chose the arrangement, and but for magnetic metals and some other magnets set the film's thinning and inner displacements and each slab's far face, which DFT holds as they are. r²SCAN+rVV10 in our DFT code (PAW, 480 eV, dipole correction) relaxed up to 6 Å on each side of the interface, and the same atoms of each slab alone, for up to three pairs of endings. The values are those of the pair with the highest work of separation less the cost of its two cuts, which is the potential's less what the bare slabs gain in DFT. Band edges are those of the unstrained bulk crystals in HSE06, plus any spin–orbit shift from r²SCAN in VASP, lined up by the atoms' potentials in each slab's middle, and followed to the interface along any field there.", "check_against_measurements": {"summary": "The barriers were compared with published measurements on 249 pairs, whatever face was measured and with a pair's two barriers related by its measured gap, and were 0.45 eV off for electrons and 0.53 for holes (root mean square), with the largest misses on wide gaps. Their differences between two substrates under one metal beat predicting none, though for electrons only narrowly without the gaps of over 5 eV, but those between two metals on one substrate didn't: they were 0.44 eV off against 0.38, though 70% of those measured at 0.2 eV or more had the right sign. The works were compared with those of 62 pairs, mostly from liquid drops on ceramics or glass and then raised by 28% (the median by which the solid metals' calculated surface energies exceed their liquids' measured surface tensions), and were 0.76 J/m² too high on average, most of all on nitrides, SiC and diamond, and their differences were worse than predicting none (1.04 against 0.54 J/m²). The dipole is unchecked. Where two metals' barriers were calculated to differ by 0.65 eV or more, the measured difference was typically a third of that, so a ranking of metals is the calculation's, and may not hold in real contacts. The 25 electron barriers that were calculated at 0.6 eV or less, with 1.5 eV or more for holes, were 0.5 eV too low on average. About a fifth of the library was added after this comparison: most of its magnets, ordered alloys and semimetals, every crystal of over 24 atoms, and those with Pr, Nd or a noble gas. Eleven electron barriers with those metals, seven of them Cr's, were then 0.77 eV off, or 0.43 without Cr on BN, which was 2.2 eV too low. Three more were stopped unfinished.", "properties": {"electron barrier": {"bar": "missed, with an error in a change of substrate of 0.63 eV, against a bar of 0.40 and 1.31 for predicting no change", "least_change_taken_as_resolved": "0.65 eV"}, "hole barrier": {"bar": "missed, with an error in a change of substrate of 0.80 eV, against a bar of 0.40 and 1.71 for predicting no change", "least_change_taken_as_resolved": "0.8 eV"}}, "failed": {"a barrier's change between two metals on one substrate": "an error of 0.44 eV, against a bar of 0.40 and 0.38 for predicting no change", "work of separation": "an error in a change of 1.04 J/m², against a bar of 0.45 and 0.54 for predicting no change"}}, "known_limit": "Against measurements of liquid metals on crystals with a gap, this method's works of separation did worse than predicting no change. They are those of ideal, clean faces, and can be many times the measured ones, above all on diamond, SiC and nitrides. Where our DFT code holds a lanthanide's 4f shell in the core, it uses pslibrary's PAW files with an added f projector. That projector was set by agreement with VASP, so a repeat in VASP isn't wholly independent.", "warnings": ["The 4f electrons of Sm are held in the core, as for a trivalent atom, by pslibrary's PAW files with an added f projector that was set by agreement with VASP.", "Nothing tests how far the two crystals would react in time, or whether this interface could be grown. Other faces, endings or oxygen contents can give very different values."], "caution": "Some of these results are doubtful; see the notes after them.", "substrate": {"formula": "ThOSe", "space_group": "P4/nmm", "lattice_lengths_A": [4.03, 4.03, 7.042], "face": "(001)", "cells_in_the_ending": 1, "outer_planes_before_relaxing": "Se, Th at 1.2 Å, O₂ at 2.5 Å", "on_the_relaxed_bare_face": "each element's outermost atom lies at a depth of 0.0 Å for Se, 1.3 Å for Th and 2.6 Å for O", "hse06_gap_eV": 1.31, "r2scan_rvv10_gap_without_spin_orbit_coupling_eV": 1.17, "spin_orbit_coupling_included": true, "bare_ionisation_energy_eV": 6.3, "bare_electron_affinity_eV": 4.99}, "film": {"formula": "SmRh", "space_group": "Pm-3m", "lattice_lengths_A": [3.468, 3.468, 3.468], "face": "(100)", "cells_in_the_ending": 1, "outer_planes_before_relaxing": "Rh, Sm at 1.7 Å", "on_the_relaxed_bare_face": "each element's outermost atom lies at a depth of 0.0 Å for Rh and 1.0 Å for Sm", "note": "The lattice lengths are the unstrained crystal's, and the bare levels the strained film's.", "bare_work_function_eV": 4.13}, "fit": "5 cells of SmRh(100) on 4 of ThOSe(001), with [02-1] along [100], in 65.0 Å² and 136 atoms; the film is strained by +3.9% and +3.9% in the plane and −2.6% along its normal", "values": {"electron_barrier_eV": -0.08, "hole_barrier_eV": 1.39, "work_of_separation_J_per_m2": 1.72, "shortest_distance_across_A": 2.36, "interface_dipole_eV": -0.78}, "standard_errors": {"electron_barrier_eV": 0.2, "hole_barrier_eV": 0.2, "interface_dipole_eV": 0.2}, "definitions": {"electron_barrier_eV": "The substrate's conduction edge less the Fermi level.", "hole_barrier_eV": "The Fermi level less the substrate's valence edge.", "work_of_separation_J_per_m2": "The energy to part the interface into two relaxed slabs, with the film still strained.", "shortest_distance_across_A": "The shortest distance between an atom of the substrate and one of the film.", "interface_dipole_eV": "How far joining raises the film's levels against the substrate's, from where a common vacuum level puts them.", "standard_errors": "Rough allowances for tied endings, a field in a slab, charge in r²SCAN's bands or a semimetal's gap on the k-mesh. They aren't statistical, and leave out the method's own error."}, "search": ["the learned potential PET-MAD, with D3's dispersion, relaxed 32 placings of 2 pairs of endings, and has a work of separation of 1.80 J/m² for this one", "ThOSe ends, before relaxing and in one cell of its face, in Se, Th at 1.2 Å, O₂ at 2.5 Å", "SmRh ends, before relaxing and in one cell of its face, in Rh, Sm at 1.7 Å", "the potential has no spin, and was given Y in place of Sm"], "other_endings": ["in the same DFT with SmRh ending in Sm, Rh at 1.7 Å, which ranks 0.38 J/m² behind: electron barrier −0.46 eV, hole barrier 1.77 eV, dipole −1.53 eV and work of separation 1.32 J/m², with a bare work function of 3.01 eV for SmRh and Sm–Se nearest across (its joined cell's furthest atom, of Se, moved 0.34 Å; less sure, for charge in r²SCAN's own bands and a negative barrier)"], "bonding": "shortest distance across 2.36 Å (Rh–Se, the film's atom first); contacts within 1.17 times their covalent radii and 0.7 Å of both atoms' shortest: Rh–Se 13.9 per nm² at 2.36–2.50 Å, Rh–Th 6.2 per nm² at 2.96–2.98 Å, Sm–Se 7.7 per nm² at 3.15–3.19 Å", "structure": {"cell_A": [[8.06, 0.0, 0.0], [0.0, 8.06, 0.0], [0.0, 0.0, 53.76]], "symbols": "Se Th O O Th Se Se Th O O Th Se Se Th O O Th Se Se Th O O Th Se Se Th O O Th Se Se Th O O Th Se Se Th O O Th Se Se Th O O Th Se Se Th O O Th Se Se Th O O Th Se Se Th O O Th Se Se Th O O Th Se Se Th O O Th Se Se Th O O Th Se Se Th O O Th Se Se Th O O Th Se Sm Rh Sm Rh Sm Rh Sm Rh Sm Rh Sm Rh Sm Rh Sm Rh Sm Rh Sm Rh Sm Rh Sm Rh Sm Rh Sm Rh Sm Rh Sm Rh Sm Rh Sm Rh Sm Rh Sm Rh", "substrate_atoms": 96, "positions_from_the_learned_potential_A": [[2.01, 0.0, 7.43], [8.06, 2.01, 8.72], [0.0, 8.06, 10.01], [2.02, 2.02, 10.01], [2.02, 0.0, 11.34], [0.0, 2.02, 12.54], [2.02, 0.0, 14.49], [0.0, 2.02, 15.71], [0.0, 0.0, 17.03], [2.02, 2.02, 17.03], [2.02, 0.0, 18.36], [0.0, 2.02, 19.58], [2.02, 0.0, 21.53], [0.0, 2.02, 22.75], [0.0, 0.0, 24.08], [2.02, 2.02, 24.08], [2.02, 0.0, 25.4], [0.0, 2.02, 26.63], [2.02, 0.0, 28.57], [8.06, 2.01, 29.76], [8.06, 0.0, 31.13], [2.02, 2.01, 31.13], [2.01, 8.05, 32.37], [8.06, 2.01, 33.73], [2.01, 4.03, 7.43], [8.06, 6.04, 8.72], [0.0, 4.03, 10.01], [2.02, 6.05, 10.01], [2.02, 4.03, 11.34], [0.0, 6.05, 12.54], [2.02, 4.03, 14.49], [0.0, 6.05, 15.71], [0.0, 4.03, 17.03], [2.02, 6.05, 17.03], [2.02, 4.03, 18.36], [0.0, 6.05, 19.58], [2.02, 4.03, 21.53], [0.0, 6.05, 22.75], [0.0, 4.03, 24.08], [2.02, 6.05, 24.08], [2.02, 4.03, 25.4], [0.0, 6.05, 26.63], [2.02, 4.03, 28.57], [8.06, 6.05, 29.74], [0.01, 4.03, 31.13], [1.98, 6.04, 31.09], [2.03, 4.03, 32.37], [0.0, 6.06, 33.83], [6.04, 0.0, 7.43], [4.03, 2.01, 8.72], [4.03, 8.06, 10.01], [6.05, 2.02, 10.01], [6.05, 0.0, 11.34], [4.03, 2.02, 12.54], [6.05, 0.0, 14.49], [4.03, 2.02, 15.71], [4.03, 0.0, 17.03], [6.05, 2.02, 17.03], [6.05, 0.0, 18.36], [4.03, 2.02, 19.58], [6.05, 0.0, 21.53], [4.03, 2.02, 22.75], [4.03, 0.0, 24.08], [6.05, 2.02, 24.08], [6.05, 0.0, 25.4], [4.03, 2.02, 26.63], [6.05, 0.0, 28.57], [4.03, 2.02, 29.74], [4.03, 0.03, 31.09], [6.05, 2.02, 31.13], [6.03, 0.01, 32.37], [4.03, 2.02, 33.84], [6.04, 4.03, 7.43], [4.03, 6.04, 8.72], [4.03, 4.03, 10.01], [6.05, 6.05, 10.01], [6.05, 4.03, 11.34], [4.03, 6.05, 12.54], [6.05, 4.03, 14.49], [4.03, 6.05, 15.71], [4.03, 4.03, 17.03], [6.05, 6.05, 17.03], [6.05, 4.03, 18.36], [4.03, 6.05, 19.58], [6.05, 4.03, 21.53], [4.03, 6.05, 22.75], [4.03, 4.03, 24.08], [6.05, 6.05, 24.08], [6.05, 4.03, 25.4], [4.03, 6.05, 26.63], [6.05, 4.03, 28.57], [4.03, 6.04, 29.76], [4.04, 4.0, 31.08], [6.08, 6.05, 31.09], [6.05, 4.04, 32.37], [4.03, 6.04, 33.42], [8.06, 2.05, 46.33], [7.26, 7.69, 44.88], [0.01, 2.06, 43.12], [7.26, 7.69, 41.54], [0.0, 2.05, 39.85], [7.25, 7.63, 38.26], [8.06, 2.04, 36.89], [7.35, 0.02, 35.14], [1.61, 6.88, 46.33], [0.81, 4.47, 44.88], [1.62, 6.89, 43.12], [0.81, 4.47, 41.54], [1.62, 6.89, 39.85], [0.82, 4.52, 38.25], [1.56, 6.88, 36.45], [0.69, 4.02, 35.09], [4.83, 0.43, 46.33], [4.03, 6.08, 44.88], [4.84, 0.44, 43.12], [4.03, 6.08, 41.54], [4.84, 0.44, 39.85], [4.03, 6.07, 38.43], [4.84, 0.5, 36.47], [4.04, 6.1, 35.78], [6.45, 5.27, 46.33], [5.64, 2.85, 44.88], [6.46, 5.28, 43.12], [5.65, 2.86, 41.54], [6.45, 5.28, 39.85], [5.59, 2.87, 38.26], [6.51, 5.26, 36.45], [6.06, 2.73, 35.12], [3.22, 3.66, 46.33], [2.42, 1.24, 44.88], [3.23, 3.67, 43.12], [2.42, 1.25, 41.54], [3.23, 3.66, 39.85], [2.48, 1.23, 38.25], [3.22, 3.61, 36.44], [2.0, 1.32, 35.12]], "relaxed_positions_A": [[2.01, 0.0, 7.43], [8.06, 2.01, 8.72], [0.0, 8.06, 10.01], [2.02, 2.02, 10.01], [2.02, 0.0, 11.34], [0.0, 2.02, 12.54], [2.02, 0.0, 14.49], [0.0, 2.02, 15.71], [0.0, 0.0, 17.03], [2.02, 2.02, 17.03], [2.02, 0.0, 18.36], [0.0, 2.02, 19.58], [2.02, 0.0, 21.53], [0.0, 2.02, 22.75], [0.0, 0.0, 24.08], [2.02, 2.02, 24.08], [2.02, 0.0, 25.4], [0.0, 2.02, 26.63], [2.02, 0.0, 28.57], [8.06, 2.02, 29.78], [8.06, 0.0, 31.14], [2.01, 2.02, 31.14], [2.0, 8.07, 32.43], [8.06, 2.01, 33.77], [2.01, 4.03, 7.43], [8.06, 6.04, 8.72], [0.0, 4.03, 10.01], [2.02, 6.05, 10.01], [2.02, 4.03, 11.34], [0.0, 6.05, 12.54], [2.02, 4.03, 14.49], [0.0, 6.05, 15.71], [0.0, 4.03, 17.03], [2.02, 6.05, 17.03], [2.02, 4.03, 18.36], [0.0, 6.05, 19.58], [2.02, 4.03, 21.53], [0.0, 6.05, 22.75], [0.0, 4.03, 24.08], [2.02, 6.05, 24.08], [2.02, 4.03, 25.4], [0.0, 6.05, 26.63], [2.02, 4.03, 28.57], [8.06, 6.05, 29.78], [-0.0, 4.03, 31.14], [1.99, 6.03, 31.09], [2.01, 4.02, 32.43], [-0.0, 6.05, 33.82], [6.04, 0.0, 7.43], [4.03, 2.01, 8.72], [4.03, 8.06, 10.01], [6.05, 2.02, 10.01], [6.05, 0.0, 11.34], [4.03, 2.02, 12.54], [6.05, 0.0, 14.49], [4.03, 2.02, 15.71], [4.03, 0.0, 17.03], [6.05, 2.02, 17.03], [6.05, 0.0, 18.36], [4.03, 2.02, 19.58], [6.05, 0.0, 21.53], [4.03, 2.02, 22.75], [4.03, 0.0, 24.08], [6.05, 2.02, 24.08], [6.05, 0.0, 25.4], [4.03, 2.02, 26.63], [6.05, 0.0, 28.57], [4.03, 2.02, 29.78], [4.02, 0.03, 31.09], [6.05, 2.01, 31.14], [6.05, 0.02, 32.43], [4.03, 2.02, 33.82], [6.04, 4.03, 7.43], [4.03, 6.04, 8.72], [4.03, 4.03, 10.01], [6.05, 6.05, 10.01], [6.05, 4.03, 11.34], [4.03, 6.05, 12.54], [6.05, 4.03, 14.49], [4.03, 6.05, 15.71], [4.03, 4.03, 17.03], [6.05, 6.05, 17.03], [6.05, 4.03, 18.36], [4.03, 6.05, 19.58], [6.05, 4.03, 21.53], [4.03, 6.05, 22.75], [4.03, 4.03, 24.08], [6.05, 6.05, 24.08], [6.05, 4.03, 25.4], [4.03, 6.05, 26.63], [6.05, 4.03, 28.57], [4.03, 6.05, 29.8], [4.04, 4.01, 31.09], [6.07, 6.06, 31.09], [6.06, 4.03, 32.44], [4.03, 6.05, 33.47], [8.06, 2.03, 46.41], [7.25, 7.67, 44.96], [0.01, 2.04, 43.21], [7.26, 7.68, 41.62], [0.0, 2.03, 39.94], [7.21, 7.61, 38.32], [8.06, 2.03, 36.92], [7.36, 0.02, 35.11], [1.61, 6.86, 46.41], [0.81, 4.45, 44.96], [1.62, 6.87, 43.21], [0.81, 4.45, 41.62], [1.61, 6.87, 39.94], [0.85, 4.51, 38.31], [1.56, 6.86, 36.48], [0.7, 4.02, 35.09], [4.83, 0.42, 46.41], [4.03, 6.06, 44.96], [4.84, 0.43, 43.21], [4.03, 6.06, 41.62], [4.84, 0.42, 39.94], [4.03, 6.06, 38.53], [4.83, 0.48, 36.49], [4.04, 6.06, 35.83], [6.44, 5.25, 46.41], [5.64, 2.84, 44.96], [6.45, 5.26, 43.21], [5.64, 2.84, 41.62], [6.45, 5.26, 39.94], [5.58, 2.88, 38.32], [6.51, 5.26, 36.48], [6.06, 2.72, 35.1], [3.22, 3.64, 46.41], [2.42, 1.22, 44.96], [3.23, 3.65, 43.21], [2.42, 1.23, 41.62], [3.23, 3.65, 39.94], [2.48, 1.18, 38.32], [3.23, 3.58, 36.48], [2.01, 1.33, 35.1]], "largest_force_eV_per_A": 0.051}, "notes_on_the_results": {"warnings": ["The Fermi level has reached r²SCAN's own conduction band, whose carriers hold it back, so the barriers are less sure. The edges are read just behind the relaxed atoms.", "A negative barrier's size isn't reliable, since the edges were corrected after the charge had settled, and the k-mesh misses the band's extremum. It means that there is little or no barrier, and that the other is about the gap."]}, "run_times": ["structure search with the learned potential PET-MAD and D3 (136 atoms): 154 s on 16 vCPUs (AMD EPYC).", "r²SCAN+rVV10 potentials and edges of a bulk crystal in our DFT code (6 atoms): 6 s on 16 vCPUs (AMD EPYC).", "HSE06 band edges of a bulk crystal in our DFT code (6 atoms): 9 s on 16 vCPUs (AMD EPYC).", "r²SCAN+rVV10 relaxation of a slab in our DFT code, 5 runs (40 to 136 atoms): 48 to 1,355 s each on 16 vCPUs (Intel Xeon).", "r²SCAN+rVV10 single point of a slab in our DFT code, 3 runs (96 to 136 atoms): 95 to 883 s each on 16 vCPUs (Intel Xeon).", "r²SCAN+rVV10 single point of a slab in our DFT code, 2 runs (40 atoms): 98 to 258 s each on 16 vCPUs (AMD EPYC, Intel Xeon)."]}